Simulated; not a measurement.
{"material": "Fm-3m LiH(100) on Fd-3m Co₃O₄(100)", "family": "junctions of semiconductors and insulators", "design": {"substrate": "Co3O4", "film": "LiH", "fit": 1}, "method": "One abrupt interface between two stoichiometric slabs in vacuum, at 0 K, with the film strained to the substrate. Indices are on the axes of each space group's standard setting. Each crystal was relaxed beforehand in r²SCAN+rVV10 in VASP. The learned potential PET-MAD ranked its faces and endings, and with D3 chose the arrangement, and but for magnetic metals and some other magnets set the film's thinning and inner displacements and each slab's far face, which DFT holds as they are. r²SCAN+rVV10 in our DFT code (PAW, 480 eV, dipole correction) relaxed up to 6 Å on each side of the interface, and the same atoms of each slab alone, for up to three pairs of endings. The values are those of the pair with the highest work of separation less the cost of its two cuts, which is the potential's less what the bare slabs gain in DFT. Band edges are those of the unstrained bulk crystals in HSE06, plus any spin–orbit shift from r²SCAN in VASP, lined up by the atoms' potentials in each slab's middle, and followed to the interface along any field there.", "check_against_measurements": {"summary": "The valence offsets were compared with published measurements on 103 pairs, whatever face was measured, and the conduction offsets on 40, many of them derived from measured gaps. They were 0.91 and 0.93 eV off (root mean square). Half of the valence offsets were within 0.38 eV, but 19 missed by over 1 eV, and the worst by 3.9 eV. Sorted afterwards, those with a face that is said to be made neutral by a partly filled plane, or with a warning of a field, did no better than predicting no change, and those with a gap of over 6 eV were about 1.2 eV off. The work and the dipole are unchecked. About a fifth of the library was added after this comparison: most of its magnets, ordered alloys and semimetals, every crystal of over 24 atoms, and those with Pr, Nd or a noble gas.", "properties": {"valence offset": {"bar": "missed, with a mean error in a change of 0.92 eV, against a bar of 0.35 and 1.76 for predicting no change", "least_change_taken_as_resolved": "0.95 eV"}, "conduction offset": {"bar": "missed, with a mean error in a change of 0.70 eV, against a bar of 0.35 and 1.42 for predicting no change", "least_change_taken_as_resolved": "0.95 eV"}}}, "known_limit": "Our DFT code often warns that a k-mesh, which is shifted off Γ, lacks the crystal's symmetry. For 107 bulk crystals with that warning, the HSE06 gaps were within 0.1 eV of VASP's. Its effect on the slabs is untested.", "warnings": ["HSE06 can miss a magnet's gap by over 1 eV. It makes those of iron(III)'s and chromium(III)'s oxides too wide, and those of manganese(II)'s compounds too narrow.", "Nothing tests how far the two crystals would react in time, or whether this interface could be grown. Other faces, endings or oxygen contents can give very different values."], "caution": "Some of these results are doubtful; see the notes after them.", "substrate": {"formula": "Co3O4", "space_group": "Fd-3m", "lattice_lengths_A": [8.024, 8.024, 8.024], "face": "(100)", "cells_in_the_ending": 1, "outer_planes_before_relaxing": "CoO₂, Co at 1.1 Å, Co₂O₄ at 2.1 Å (the cut goes through a plane of Co₂O₄, and leaves it partly filled, with CoO₂)", "on_the_relaxed_bare_face": "each element's outermost atom lies at a depth of 0.0 Å for O and 0.3 Å for Co", "space_group_note": "The group is that without the spins. The cell was relaxed in a magnetic order of lower symmetry.", "hse06_gap_eV": 3.2, "r2scan_rvv10_gap_without_spin_orbit_coupling_eV": 1.04, "spin_orbit_coupling_included": false, "bare_ionisation_energy_eV": 7.34, "bare_electron_affinity_eV": 4.14}, "film": {"formula": "LiH", "space_group": "Fm-3m", "lattice_lengths_A": [3.991, 3.991, 3.991], "face": "(100)", "cells_in_the_ending": 1, "outer_planes_before_relaxing": "LiH, LiH at 2.0 Å", "on_the_relaxed_bare_face": "each element's outermost atom lies at a depth of 0.0 Å for H and 0.1 Å for Li", "note": "The lattice lengths are the unstrained crystal's, and the bare levels the strained film's.", "hse06_gap_eV": 3.96, "r2scan_rvv10_gap_without_spin_orbit_coupling_eV": 3.59, "spin_orbit_coupling_included": false, "bare_ionisation_energy_eV": 5.2, "bare_electron_affinity_eV": 1.24}, "fit": "4 cells of LiH(100) on 1 of Co₃O₄(100), with [01-1] along [011], in 32.2 Å² and 149 atoms; the film is strained by +0.5% and +0.5% in the plane and −0.1% along its normal", "values": {"valence_offset_eV": 1.59, "conduction_offset_eV": 2.35, "work_of_separation_J_per_m2": 1.56, "shortest_distance_across_A": 1.5, "interface_dipole_eV": -0.55, "alignment": "staggered (type II), with the lower conduction edge in Co₃O₄ and the higher valence edge in LiH"}, "standard_errors": {}, "definitions": {"valence_offset_eV": "The film's valence edge less the substrate's.", "conduction_offset_eV": "The film's conduction edge less the substrate's.", "work_of_separation_J_per_m2": "The energy to part the interface into two relaxed slabs, with the film still strained.", "shortest_distance_across_A": "The shortest distance between an atom of the substrate and one of the film.", "interface_dipole_eV": "How far joining raises the film's levels against the substrate's, from where a common vacuum level puts them."}, "search": ["the learned potential PET-MAD, with D3's dispersion, relaxed 32 placings, and has a work of separation of 2.54 J/m² for this one", "Co₃O₄ ends, before relaxing and in one cell of its face, in CoO₂, Co at 1.1 Å, Co₂O₄ at 2.1 Å (the cut goes through a plane of Co₂O₄, and leaves it partly filled, with CoO₂)", "LiH ends, before relaxing and in one cell of its face, in LiH, LiH at 2.0 Å", "the potential has no spin, and was given Ni in place of Co", "in the search, magnetic Co₃O₄ kept its bulk's structure throughout"], "other_endings": [], "bonding": "shortest distance across 1.50 Å (H–Co, the film's atom first); contacts within 1.17 times their covalent radii and 0.7 Å of both atoms' shortest: H–Co 3.1 per nm² at 1.50 Å, Li–O 15.5 per nm² at 1.91–2.07 Å", "magnetism": ["bulk Co₃O₄ is antiferromagnetic, with 2.5 µB on Co, which came lowest from 2 collinear starts in VASP's r²SCAN before it was relaxed, by 16 meV for each magnetic atom; longer and non-collinear orders weren't tried, and the real crystal's may differ", "in our DFT code's spheres, which differ from VASP's, its magnetic atoms nearest the interface have 2.3 µB on Co, against 2.3 µB on Co at the bare face; inside the slab they have 2.3 µB on Co", "Co₃O₄'s cells are counted as magnetic ones, and its slab's moments needn't cancel", "with spins started as in the bulk, the joined cell has −4.8 µB, and its parts −3.0"], "moments_of_the_structures_atoms_bohr_magnetons": [-0.51, 0.7, 0.01, -2.51, 0.11, -0.02, -0.04, -0.02, -0.08, -0.07, 2.3, -0.06, -0.06, -0.0, -0.0, 0.04, 0.04, -2.34, 0.05, 0.05, -0.0, -0.0, -0.05, -0.05, 2.33, -0.05, -0.05, -0.0, -0.0, 0.05, 0.05, -2.33, 0.05, 0.05, 0.0, -0.0, -0.05, -0.05, 2.33, -0.05, -0.05, -0.0, -0.0, 0.05, 0.05, -2.33, 0.05, 0.05, -0.0, -0.0, -0.05, -0.05, 2.33, -0.05, -0.05, -0.0, -0.0, 0.05, 0.05, -2.34, 0.05, 0.04, -0.01, -0.0, -0.05, -0.06, 2.3, -0.06, -0.06, -0.01, 0.1, 0.02, 0.08, -2.29, -0.12, -1.38, -0.23, -0.0, -0.0, -0.0, -0.0, -0.0, -0.0, -0.0, -0.0, -0.0, -0.0, -0.0, -0.0, -0.0, -0.0, -0.0, -0.01, -0.0, -0.01, -0.0, -0.0, -0.0, -0.0, -0.0, -0.0, -0.0, -0.0, -0.0, -0.0, -0.0, -0.0, -0.0, -0.0, 0.0, -0.01, -0.0, -0.01, -0.0, -0.0, -0.0, -0.0, -0.0, -0.0, -0.0, -0.0, -0.0, -0.0, -0.0, -0.0, -0.0, -0.0, 0.0, -0.01, -0.0, -0.0, -0.0, -0.0, -0.0, -0.0, -0.0, -0.0, -0.0, -0.0, -0.0, -0.0, -0.0, -0.0, -0.0, -0.0, -0.0, -0.0, -0.0, 0.04], "structure": {"cell_A": [[5.674, 0.0, 0.0], [0.0, 5.674, 0.0], [0.0, 0.0, 53.76]], "symbols": "O Co O Co O O Co Co O O Co O O Co Co O O Co O O Co Co O O Co O O Co Co O O Co O O Co Co O O Co O O Co Co O O Co O O Co Co O O Co O O Co Co O O Co O O Co Co O O Co O O Co Co O O Co O Co O Li H Li H Li H Li H Li H Li H Li H Li H Li H Li H Li H Li H Li H Li H Li H Li H Li H Li H Li H Li H Li H Li H Li H Li H Li H Li H Li H Li H Li H Li H Li H Li H Li H Li H Li H Li H", "substrate_atoms": 77, "positions_from_the_learned_potential_A": [[4.11, 5.67, 6.77], [2.84, 1.42, 6.87], [1.56, 2.84, 6.97], [-0.0, 5.67, 7.87], [2.84, 4.11, 8.77], [2.84, 1.56, 8.77], [1.42, 2.84, 8.88], [4.26, 2.84, 8.88], [-0.0, 1.56, 8.98], [-0.0, 4.11, 8.98], [2.84, 5.67, 9.88], [4.4, 2.84, 10.78], [1.27, 2.84, 10.78], [0.0, 4.26, 10.88], [5.67, 1.42, 10.88], [1.27, 5.67, 10.98], [4.4, 5.67, 10.98], [2.84, 2.84, 11.88], [0.0, 1.27, 12.78], [0.0, 4.4, 12.78], [4.26, 5.67, 12.89], [1.42, -0.0, 12.89], [2.84, 4.4, 12.99], [2.84, 1.27, 12.99], [0.0, 2.84, 13.89], [1.56, -0.0, 14.79], [4.11, -0.0, 14.79], [2.84, 1.42, 14.89], [2.84, 4.26, 14.89], [4.11, 2.84, 15.0], [1.56, 2.84, 15.0], [5.67, -0.0, 15.9], [2.84, 4.11, 16.8], [2.84, 1.56, 16.8], [1.42, 2.84, 16.9], [4.26, 2.84, 16.9], [0.0, 1.56, 17.0], [0.0, 4.11, 17.0], [2.84, -0.0, 17.9], [4.4, 2.84, 18.8], [1.27, 2.84, 18.8], [-0.0, 4.26, 18.91], [-0.0, 1.42, 18.91], [1.27, -0.0, 19.01], [4.4, -0.0, 19.01], [2.84, 2.84, 19.91], [0.0, 1.27, 20.81], [0.0, 4.4, 20.81], [4.26, 5.67, 20.91], [1.42, -0.0, 20.91], [2.84, 4.4, 21.01], [2.84, 1.27, 21.01], [0.0, 2.84, 21.91], [1.56, -0.0, 22.81], [4.11, 5.67, 22.81], [2.84, 1.42, 22.92], [2.84, 4.26, 22.92], [4.11, 2.84, 23.02], [1.56, 2.84, 23.02], [0.0, 0.0, 23.92], [2.84, 4.11, 24.82], [2.84, 1.56, 24.82], [1.42, 2.84, 24.92], [4.26, 2.84, 24.92], [0.0, 1.56, 25.03], [0.0, 4.11, 25.03], [2.84, 5.67, 25.93], [4.4, 2.84, 26.83], [1.27, 2.84, 26.83], [0.0, 4.26, 26.93], [-0.0, 1.42, 26.93], [1.27, 5.67, 27.03], [4.4, 5.67, 27.03], [2.84, 2.84, 27.93], [0.0, 4.4, 28.83], [1.42, 5.67, 28.94], [2.84, 1.27, 29.04], [2.9, 4.25, 46.93], [4.32, 2.84, 46.99], [4.32, 2.84, 45.01], [2.91, 4.25, 45.01], [0.07, 1.42, 43.04], [4.32, 2.84, 43.04], [4.32, 2.84, 41.04], [0.07, 4.25, 41.04], [2.91, 4.25, 39.05], [4.32, 2.84, 39.05], [4.32, 2.84, 37.05], [2.91, 1.42, 37.05], [2.92, 4.25, 35.01], [4.32, 2.83, 35.13], [4.38, 2.8, 32.95], [2.89, 4.29, 33.13], [2.96, 4.15, 31.15], [4.22, 2.87, 31.16], [0.07, 4.25, 46.93], [1.49, 2.84, 46.99], [1.49, 2.84, 45.01], [0.07, 4.25, 45.01], [2.91, 1.42, 43.04], [1.49, 2.84, 43.04], [1.49, 2.84, 41.04], [2.91, 4.25, 41.04], [0.07, 4.25, 39.05], [1.49, 2.84, 39.05], [1.49, 2.84, 37.05], [0.07, 1.42, 37.05], [0.05, 4.26, 35.02], [1.49, 2.84, 35.14], [1.44, 2.81, 32.97], [0.08, 4.28, 33.16], [0.06, 3.62, 30.51], [1.61, 2.97, 31.19], [2.9, 1.42, 46.93], [4.32, 5.67, 46.99], [4.32, 5.67, 45.01], [2.91, 1.42, 45.01], [0.07, 4.25, 43.04], [4.32, 5.67, 43.04], [4.32, 5.67, 41.04], [0.07, 1.42, 41.04], [2.91, 1.42, 39.05], [4.32, 5.67, 39.05], [4.32, 5.67, 37.05], [2.91, 4.25, 37.05], [2.92, 1.41, 35.01], [4.32, 5.67, 35.16], [4.37, 0.02, 32.83], [2.87, 1.39, 33.12], [2.94, 1.58, 30.86], [4.0, 5.59, 31.02], [0.07, 1.42, 46.93], [1.49, 5.67, 46.99], [1.49, 5.67, 45.01], [0.07, 1.42, 45.01], [2.91, 4.25, 43.04], [1.49, 5.67, 43.04], [1.49, 5.67, 41.04], [2.91, 1.42, 41.04], [0.07, 1.42, 39.05], [1.49, 5.67, 39.05], [1.49, 5.67, 37.05], [0.07, 4.25, 37.05], [0.05, 1.41, 35.03], [1.49, 5.67, 35.14], [1.45, 0.01, 33.13], [0.08, 1.38, 33.2], [4.27, 0.04, 29.06], [1.42, 5.58, 30.41]], "relaxed_positions_A": [[4.11, 5.67, 6.77], [2.84, 1.42, 6.87], [1.56, 2.84, 6.97], [0.0, 5.67, 7.87], [2.84, 4.11, 8.77], [2.84, 1.56, 8.77], [1.42, 2.84, 8.88], [4.26, 2.84, 8.88], [0.0, 1.56, 8.98], [0.0, 4.11, 8.98], [2.84, 5.67, 9.88], [4.4, 2.84, 10.78], [1.27, 2.84, 10.78], [0.0, 4.26, 10.88], [5.67, 1.42, 10.88], [1.27, 5.67, 10.98], [4.4, 5.67, 10.98], [2.84, 2.84, 11.88], [0.0, 1.27, 12.78], [0.0, 4.4, 12.78], [4.26, 5.67, 12.89], [1.42, 0.0, 12.89], [2.84, 4.4, 12.99], [2.84, 1.27, 12.99], [0.0, 2.84, 13.89], [1.56, 0.0, 14.79], [4.11, 0.0, 14.79], [2.84, 1.42, 14.89], [2.84, 4.26, 14.89], [4.11, 2.84, 15.0], [1.56, 2.84, 15.0], [5.67, 0.0, 15.9], [2.84, 4.11, 16.8], [2.84, 1.56, 16.8], [1.42, 2.84, 16.9], [4.26, 2.84, 16.9], [0.0, 1.56, 17.0], [0.0, 4.11, 17.0], [2.84, 0.0, 17.9], [4.4, 2.84, 18.8], [1.27, 2.84, 18.8], [0.0, 4.26, 18.91], [0.0, 1.42, 18.91], [1.27, 0.0, 19.01], [4.4, 0.0, 19.01], [2.84, 2.84, 19.91], [0.0, 1.27, 20.81], [0.0, 4.4, 20.81], [4.26, 5.67, 20.91], [1.42, 0.0, 20.91], [2.84, 4.4, 21.01], [2.84, 1.27, 21.01], [0.0, 2.84, 21.91], [1.56, 0.0, 22.81], [4.11, 5.67, 22.81], [2.84, 1.42, 22.92], [2.84, 4.26, 22.92], [4.11, 2.84, 23.02], [1.56, 2.84, 23.02], [-0.01, -0.01, 23.92], [2.84, 4.1, 24.82], [2.84, 1.56, 24.82], [1.42, 2.84, 24.92], [4.25, 2.84, 24.92], [0.0, 1.58, 24.98], [-0.01, 4.1, 25.03], [2.9, 5.66, 25.95], [4.4, 2.83, 26.86], [1.28, 2.84, 26.81], [0.01, 4.26, 26.95], [0.01, 1.39, 26.87], [1.27, 5.68, 26.97], [4.46, 5.69, 27.01], [2.81, 2.5, 27.86], [0.13, 4.37, 28.81], [1.4, 5.59, 28.93], [2.74, 1.06, 29.01], [2.91, 4.19, 46.92], [4.33, 2.77, 46.98], [4.33, 2.77, 45.0], [2.91, 4.19, 45.0], [0.07, 1.35, 43.02], [4.33, 2.77, 43.02], [4.33, 2.77, 41.03], [0.07, 4.19, 41.03], [2.91, 4.19, 39.03], [4.33, 2.77, 39.03], [4.33, 2.77, 37.04], [2.91, 1.35, 37.04], [2.92, 4.17, 35.02], [4.32, 2.76, 35.04], [4.39, 2.7, 32.97], [2.89, 4.19, 33.04], [2.97, 4.05, 31.19], [4.22, 2.77, 31.03], [0.07, 4.19, 46.92], [1.49, 2.77, 46.98], [1.49, 2.77, 45.0], [0.07, 4.19, 45.0], [2.91, 1.35, 43.02], [1.49, 2.77, 43.02], [1.49, 2.77, 41.03], [2.91, 4.19, 41.03], [0.07, 4.19, 39.03], [1.49, 2.77, 39.03], [1.49, 2.77, 37.04], [0.07, 1.35, 37.04], [0.06, 4.17, 35.02], [1.5, 2.76, 35.04], [1.45, 2.72, 32.95], [0.09, 4.18, 33.02], [0.05, 3.64, 30.58], [1.63, 2.86, 31.04], [2.91, 1.35, 46.92], [4.33, 5.61, 46.98], [4.33, 5.61, 45.0], [2.91, 1.35, 45.0], [0.07, 4.19, 43.02], [4.33, 5.61, 43.02], [4.33, 5.61, 41.03], [0.07, 1.35, 41.03], [2.91, 1.35, 39.03], [4.33, 5.61, 39.03], [4.33, 5.61, 37.04], [2.91, 4.19, 37.04], [2.92, 1.35, 35.02], [4.32, 5.59, 35.05], [4.38, -0.07, 32.86], [2.88, 1.3, 32.97], [2.96, 1.44, 30.9], [4.08, 5.46, 30.94], [0.07, 1.35, 46.92], [1.49, 5.61, 46.98], [1.49, 5.61, 45.0], [0.07, 1.35, 45.0], [2.91, 4.19, 43.02], [1.49, 5.61, 43.02], [1.49, 5.61, 41.03], [2.91, 1.35, 41.03], [0.07, 1.35, 39.03], [1.49, 5.61, 39.03], [1.49, 5.61, 37.04], [0.07, 4.19, 37.04], [0.06, 1.34, 35.04], [1.5, 5.59, 35.05], [1.46, -0.07, 33.15], [0.09, 1.31, 33.13], [4.27, -0.09, 29.07], [1.37, 5.48, 30.43]], "largest_force_eV_per_A": 0.077}, "notes_on_the_results": {"warnings": ["Alone, the slab of Co₃O₄ has states deep in its gap, as a face that isn't fully reconstructed does. Its bare levels, the dipole and the work may therefore be far from a real surface's, and so may the line-up where the crystals hardly bond.", "The slab of LiH carries a field, by which its levels are put 0.21 eV higher at the interface than in its middle. The values are less sure for that.", "The joined cell has next to no gap in r²SCAN, so the offsets depend on how the states there are filled.", "The joined cell has rearranged, moving an atom of Li in LiH by 2.9 Å, and another search could end elsewhere.", "The crystals have begun to react or mix, and the values include that. These atoms have lost at least half of their shortest bonds to their own crystal, and are bonded to the other: 1 Li of LiH (from H to O)."]}, "run_times": ["structure search with the learned potential PET-MAD and D3 (149 atoms): 240 s on 16 vCPUs (AMD EPYC).", "r²SCAN+rVV10 potentials and edges of a bulk crystal in our DFT code, 2 runs (2 to 14 atoms): 5 to 15 s each on 16 vCPUs (AMD EPYC).", "HSE06 band edges of a bulk crystal in our DFT code, 2 runs (2 to 14 atoms): 6 to 31 s each on 16 vCPUs (AMD EPYC, Intel Xeon).", "r²SCAN+rVV10 relaxation of a slab in our DFT code, 4 runs (72 to 149 atoms): 29 to 4,300 s each on 16 vCPUs (AMD EPYC, Intel Xeon).", "r²SCAN+rVV10 single point of a slab in our DFT code, 3 runs (72 to 149 atoms): 10 to 526 s each on 16 vCPUs (AMD EPYC, Intel Xeon)."]}